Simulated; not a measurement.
{"formula": "Al11S16", "space_group": "P-4m2", "property": "plasma frequency and Fermi velocity", "method": {"name": "r²SCAN", "program": "The DFT code and BoltzTraP2 26.3.1", "known_error": "In our tests on 28 metals, its plasma frequencies missed the measured ones by 13% in the median and were mostly too high, most of all in the magnets Fe and FeSn, at 1.7 and 2.6 times the measured."}, "notes": ["BoltzTraP2 interpolated the bands from 60 irreducible k-points. The sums over the Fermi surface are at 300 K, without spin–orbit coupling. The plasma frequency is Drude's, unscreened. All electrons are taken to have one mean free path λ, which isn't calculated. Correlations that make electrons heavier are left out."], "structure": {"cell": {"a": 7.042, "c": 9.979}, "sites": [["Al", "1a", 0, 0, 0], ["Al", "2g", 0, 0.5, 0.2547], ["Al", "4j", 0.2715, 0, 0.3753], ["Al", "4k", 0.2506, 0.5, 0.8644], ["S", "4j", 0.2314, 0, 0.6182], ["S", "4j", 0.2625, 0, 0.1291], ["S", "4k", 0.2398, 0.5, 0.6334], ["S", "4k", 0.2626, 0.5, 0.1156]], "relaxed_in": "r²SCAN", "starting_structure": "a guess, made by putting other elements into another crystal's structure, and relaxing or resizing it with learned potentials"}, "values": {"plasma_frequency_eV": 2.23, "rms_fermi_velocity_1e5_m_per_s": 5.62, "resistivity_times_mean_free_path_1e-16_ohm_m2": 56.1, "lowest_plasma_frequency_eV": 2.03, "highest_plasma_frequency_eV": 2.32, "resistivity_times_mean_free_path_along_best_axis_1e-16_ohm_m2": 51.8, "resistivity_times_mean_free_path_along_worst_axis_1e-16_ohm_m2": 67.4}, "ground_state": {"method": "r²SCAN", "program": "dft", "energy_above_hull_meV_per_atom": 30, "magnetic_order": "none"}, "notes_on_the_results": {"notes": ["The plasma frequency is 2.32 eV in the ab plane and 2.03 along c, with a root mean square of 2.23. On their own k-mesh, these sums have 0.11 states per eV and atom at the Fermi level.", "The resistivity times λ is 51.8 × 10⁻¹⁶ Ω m² in the ab plane and 67.4 along c, with a harmonic mean of 56.1.", "The remaining notes are on the crystal's structure and ground state.", "The ground state's Fermi level lies about 0.6 eV above a gap of about 2.1 eV, with 1 electron between them for every 27 atoms."]}, "run_times": {"this_property": ["r²SCAN single point with band energies, 3 runs (27 atoms, 96 k-points): from 14 s (bands at 24 k-points) to 57 s (bands at 320 k-points) on 16 vCPUs (AMD EPYC), summing to 94 s.", "BoltzTraP2, band interpolation and Boltzmann transport, 2 runs (27 atoms, 4 bands): 4 s (24 irreducible k-points) and 4 s (60 irreducible k-points) on 4 vCPUs (AMD EPYC).", "Together these used 26 vCPU-minutes."]}}